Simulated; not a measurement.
{"material": "amorphous Si₆₉Ta₂₂Al₉ oxynitride with 19% N", "family": "silicate, aluminate and oxynitride glasses", "design": {"Al": 9, "Mg": 0, "Sr": 0, "La": 0, "Y": 0, "Sc": 0, "Ta": 22, "Ti": 0, "nitrogen": 19}, "nominal_atomic_percent": {"Si": 23.91, "Ta": 7.62, "Al": 3.12, "O": 52.93, "N": 12.42}, "method": "One small cell of this glass, which a learned potential quenched from the melt. r²SCAN in the DFT code relaxed the atoms without spin, in a cell whose volume the potential had set, and HSE06 was run on the result. A gap lies between a cell's highest filled and lowest empty levels at Γ, so tail and defect states count. The formation energy is from the elements' crystals and O₂ and N₂ molecules, with no correction. The quench is many orders of magnitude faster than any real melt's, and the glass has no hydrogen or pores, so a deposited film may be denser or lighter. This composition may crystallise, unmix or lose nitrogen when it is really melted.", "check_against_measurements": "None of these values has been checked against measurements.", "atoms_in_the_cell": {"Al": 3, "N": 9, "O": 42, "Si": 18, "Ta": 6}, "shows_crystalline_order": false, "formation_energy_ev_per_atom": -2.514, "r2scan_gap_ev": 2.454, "hse06_gap_ev": 3.403, "relaxation": {"converged": true, "steps": 13, "energy_change_ev": -0.399, "largest_force_left_ev_per_angstrom": 0.056}, "structure_from_the_learned_potential": {"cubic_cell_side_angstrom": 10.375, "positions_angstrom": {"Al": [[4.234, 7.2, 0.429], [4.262, 4.712, 4.623], [2.354, 1.043, 8.56]], "N": [[0.731, 1.959, 8.558], [2.566, 7.116, 3.839], [4.517, 1.697, 3.63], [4.442, 8.376, 1.864], [10.086, 2.795, 5.799], [6.833, 7.071, 2.666], [8.867, 0.333, 4.929], [1.733, 7.605, 7.319], [10.18, 3.513, 0.75]], "O": [[6.0, 4.601, 0.439], [5.415, 0.628, 5.904], [8.338, 4.499, 2.485], [0.247, 6.259, 9.266], [2.913, 0.94, 2.019], [9.801, 9.302, 7.108], [9.302, 7.98, 4.99], [2.311, 4.341, 4.127], [7.056, 9.475, 1.515], [9.265, 6.384, 7.108], [7.844, 5.6, 9.168], [0.573, 5.928, 5.124], [1.794, 3.577, 6.539], [8.123, 1.751, 2.606], [5.398, 4.661, 8.234], [5.503, 6.895, 9.658], [3.67, 5.722, 1.142], [2.912, 9.63, 3.949], [3.511, 2.361, 8.275], [1.819, 8.749, 1.587], [2.663, 7.593, 9.85], [2.784, 0.011, 9.926], [4.516, 3.27, 5.746], [2.62, 5.256, 8.581], [7.228, 9.06, 6.266], [5.662, 1.293, 1.113], [0.671, 9.03, 9.355], [5.963, 9.327, 3.924], [8.364, 5.521, 4.856], [4.611, 8.459, 6.042], [7.767, 2.035, 9.87], [3.493, 5.667, 6.095], [9.494, 0.593, 0.568], [3.897, 3.129, 1.162], [5.176, 4.442, 2.957], [9.726, 4.02, 8.216], [0.013, 3.175, 3.49], [6.921, 2.598, 4.935], [5.704, 5.68, 4.935], [0.514, 5.537, 2.508], [1.915, 1.689, 4.531], [1.979, 10.244, 7.291]], "Si": [[1.761, 6.616, 8.763], [8.8, 9.305, 5.811], [4.345, 1.757, 1.889], [1.482, 5.782, 3.77], [5.841, 9.456, 5.527], [2.982, 0.869, 3.665], [9.321, 5.597, 8.5], [9.449, 6.472, 5.521], [6.231, 5.469, 9.432], [1.958, 9.096, 10.368], [0.904, 9.13, 7.706], [9.927, 4.207, 2.223], [0.373, 3.05, 7.319], [4.667, 4.511, 1.379], [6.07, 8.545, 2.477], [2.973, 8.464, 2.746], [1.177, 3.116, 4.855], [5.399, 2.015, 5.045]], "Ta": [[9.718, 2.206, 9.947], [3.047, 7.446, 5.825], [7.574, 0.877, 1.089], [6.974, 5.493, 3.516], [3.717, 4.038, 7.575], [8.734, 2.058, 4.479]]}}, "structure_relaxed_by_dft": {"cubic_cell_side_angstrom": 10.375, "positions_angstrom": {"Al": [[4.266, 7.157, 0.438], [4.207, 4.723, 4.543], [2.334, 1.072, 8.556]], "N": [[0.698, 1.939, 8.528], [2.488, 7.152, 3.858], [4.551, 1.656, 3.602], [4.443, 8.336, 1.884], [10.09, 2.857, 5.737], [6.841, 6.972, 2.54], [8.79, 0.446, 4.979], [1.767, 7.62, 7.283], [10.079, 3.535, 0.727]], "O": [[6.043, 4.548, 0.447], [5.441, 0.639, 5.869], [8.402, 4.324, 2.812], [0.307, 6.22, 9.259], [2.882, 0.932, 2.045], [9.824, 9.438, 7.129], [9.359, 8.104, 5.024], [2.295, 4.396, 4.138], [7.052, 9.385, 1.486], [9.301, 6.512, 7.158], [7.882, 5.577, 9.171], [0.451, 5.927, 5.087], [1.834, 3.558, 6.557], [8.011, 1.668, 2.598], [5.407, 4.631, 8.268], [5.549, 6.86, 9.686], [3.724, 5.677, 1.145], [2.941, 9.618, 3.967], [3.539, 2.386, 8.309], [1.821, 8.749, 1.577], [2.698, 7.589, 9.849], [2.77, 0.024, 9.925], [4.508, 3.307, 5.715], [2.686, 5.266, 8.576], [7.242, 9.092, 6.306], [5.621, 1.165, 1.088], [0.699, 9.01, 9.333], [6.007, 9.229, 3.939], [8.161, 5.762, 4.993], [4.615, 8.503, 6.075], [7.752, 1.998, 9.887], [3.456, 5.694, 6.125], [9.502, 0.617, 0.63], [3.896, 3.08, 1.13], [5.169, 4.356, 2.954], [9.724, 4.055, 8.124], [0.167, 3.043, 3.394], [6.9, 2.687, 4.925], [5.491, 5.876, 4.79], [0.491, 5.498, 2.493], [2.009, 1.688, 4.612], [2.038, 10.248, 7.288]], "Si": [[1.799, 6.618, 8.736], [8.803, 9.396, 5.853], [4.335, 1.703, 1.851], [1.403, 5.811, 3.772], [5.865, 9.458, 5.529], [3.011, 0.863, 3.675], [9.355, 5.603, 8.485], [9.394, 6.576, 5.552], [6.274, 5.439, 9.463], [1.969, 9.094, 10.359], [0.934, 9.159, 7.693], [9.926, 4.136, 2.255], [0.378, 3.039, 7.291], [4.701, 4.447, 1.369], [6.09, 8.475, 2.467], [2.968, 8.472, 2.74], [1.188, 3.091, 4.836], [5.413, 2.03, 5.016]], "Ta": [[9.674, 2.175, 9.959], [3.09, 7.458, 5.799], [7.547, 0.8, 1.069], [6.92, 5.501, 3.563], [3.75, 4.026, 7.553], [8.697, 2.137, 4.415]]}}, "run_times": ["a learned potential's quench at 7 K/ps in LAMMPS, 4 melts to a run, 4 runs (398 to 401 atoms): 3,262 to 3,343 s each on 4 vCPUs (Intel Xeon).", "a learned potential's quench of 6 small cells in LAMMPS (78 atoms): 164 s on 4 vCPUs (Intel Xeon).", "r²SCAN relaxation, 6 runs (78 atoms): 30 to 196 s each on 16 vCPUs (AMD EPYC, Intel Xeon).", "r²SCAN single point, 6 runs (78 atoms): 5 to 26 s each on 16 vCPUs (AMD EPYC, Intel Xeon).", "HSE06 single point, 6 runs (78 atoms): 14 to 27 s each on 16 vCPUs (AMD EPYC, Intel Xeon)."]}